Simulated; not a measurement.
{"series": "Mn clusters on Ru(0001), with a quarter layer of O in hcp hollows (2×2)", "what_changes": "the number of atoms", "about": "These values are gathered from the members' own records, and the series may have further members that aren't given here. A pair of members is compared in the methods that have both. The methods disagree on it if two put it in opposite orders, each by more than any stated margin, and it's otherwise too close to tell if one is within that margin. Signs are counted likewise. A percentage is null where the mean size is within the margin. Agreement between methods doesn't show that they're right.", "quantities": [{"quantity": "binding of the last atom, against a lone adatom, in eV", "methods_and_checks": ["Slab DFT in our DFT code, on the lowest flat and heaped clusters that a search with learned potentials and DFT found. Each semilocal method relaxed those, and any hybrid's or VASP's values are single points. A positive binding is a gain. One that breaks or much stretches a bond of the slab counts as reacted, and is used only where no other was found, or where most clusters react. A cluster is heaped if an atom sits on top of others, or stands over 1.2 Å above one and clearly further from the slab, so an upright one counts. Any other is called flat, and can be tilted, puckered or even three-dimensional. Either may be a saddle. This method missed our own marks against measurements. In r²SCAN+rVV10, dimers' binding on metals had a median error of 47% (0.09 eV; always guessing the measured median gives 34%), too strong in 6 of 14, with the right sign in 10 of 11 changes over 0.1 eV. Lone atoms' binding, nearly all on metals, had a median error of 26% (0.53 eV; always guessing the measured median gives 15%), too strong in 21 of 26, with the right sign in 48 of 62 changes over 0.1 eV. Whether the flat cluster of six is the lower gave the observed wetting in 50 of 59 pairs, and wrongly said 'wets' in 9 and 'does not wet' in 0, while guessing that metals alone are wetted gets 50. No nitride, silica or passivated face was among these. The search can miss a form's lowest cluster, and the slab, its mesh or a sheet's cell can be too small. A search of twice the effort from another seed, on 25 random pairs whose surface mostly stays intact, ended over 0.1 eV lower for 8 of 129 structures and as much higher for 1 (by at most 1.2 eV, or 11% of that one's binding against free atoms). It found 6 forms that the first hadn't, and missed 3. With a denser mesh (and a metal one layer thicker) or a wider sheet, the binding per atom of 12 clusters of four against free atoms moved by at most 0.09 eV (2%). Heaped less flat moved by at most 0.11 eV (10% of its mean size), but for one case whose new search missed the lowest heap, by 2.0 eV."], "members": [{"member": "2 atoms", "note": "A reacted structure lies 0.6 eV lower in r²SCAN+rVV10. Its own record lists doubts.", "r²SCAN+rVV10": 0.35, "RPBE": 0.38, "PBEsol": 0.45}, {"member": "3 atoms", "note": "A reacted structure lies 1.7 eV lower in r²SCAN+rVV10. Its own record lists doubts.", "r²SCAN+rVV10": 0.34, "RPBE": 0.42, "PBEsol": 0.59}, {"member": "4 atoms", "note": "A reacted structure lies 2.2 eV lower in r²SCAN+rVV10. Its own record lists doubts.", "r²SCAN+rVV10": 0.18, "RPBE": 0.42, "PBEsol": 0.55}, {"member": "5 atoms", "note": "A reacted structure lies 3.8 eV lower in r²SCAN+rVV10. Its own record lists doubts.", "r²SCAN+rVV10": 0.14, "RPBE": 0.22, "PBEsol": 0.32}, {"member": "6 atoms", "note": "A reacted structure lies 5.5 eV lower in r²SCAN+rVV10. Its own record lists doubts.", "r²SCAN+rVV10": 0.0, "RPBE": 0.11, "PBEsol": 0.25}], "agreement": {"margin": 0.05, "all methods": {"on_each_member's_sign": {"agree": 4, "disagree": 0, "too_close_to_tell": 1}, "on_each_pair's_order": {"agree": 6, "disagree": 1, "too_close_to_tell": 3}}, "RPBE against r²SCAN+rVV10": {"on_each_member's_sign": {"agree": 4, "disagree": 0, "too_close_to_tell": 1}, "on_each_pair's_order": {"agree": 6, "disagree": 0, "too_close_to_tell": 4}, "mean_difference": 0.108, "mean_absolute_difference_as_percent_of_the_mean_size": 53.5, "mean_absolute_difference_in_changes_between_members_as_percent_of_their_mean_size": 50.0}, "PBEsol against r²SCAN+rVV10": {"on_each_member's_sign": {"agree": 4, "disagree": 0, "too_close_to_tell": 1}, "on_each_pair's_order": {"agree": 6, "disagree": 1, "too_close_to_tell": 3}, "mean_difference": 0.23, "mean_absolute_difference_as_percent_of_the_mean_size": 113.9, "mean_absolute_difference_in_changes_between_members_as_percent_of_their_mean_size": 67.8}}}, {"quantity": "heaped less flat, for the whole cluster (positive if flat is lower), in eV", "methods_and_checks": ["Slab DFT in our DFT code, on the lowest flat and heaped clusters that a search with learned potentials and DFT found. Each semilocal method relaxed those, and any hybrid's or VASP's values are single points. A positive binding is a gain. One that breaks or much stretches a bond of the slab counts as reacted, and is used only where no other was found, or where most clusters react. A cluster is heaped if an atom sits on top of others, or stands over 1.2 Å above one and clearly further from the slab, so an upright one counts. Any other is called flat, and can be tilted, puckered or even three-dimensional. Either may be a saddle. This method missed our own marks against measurements. In r²SCAN+rVV10, dimers' binding on metals had a median error of 47% (0.09 eV; always guessing the measured median gives 34%), too strong in 6 of 14, with the right sign in 10 of 11 changes over 0.1 eV. Lone atoms' binding, nearly all on metals, had a median error of 26% (0.53 eV; always guessing the measured median gives 15%), too strong in 21 of 26, with the right sign in 48 of 62 changes over 0.1 eV. Whether the flat cluster of six is the lower gave the observed wetting in 50 of 59 pairs, and wrongly said 'wets' in 9 and 'does not wet' in 0, while guessing that metals alone are wetted gets 50. No nitride, silica or passivated face was among these. The search can miss a form's lowest cluster, and the slab, its mesh or a sheet's cell can be too small. A search of twice the effort from another seed, on 25 random pairs whose surface mostly stays intact, ended over 0.1 eV lower for 8 of 129 structures and as much higher for 1 (by at most 1.2 eV, or 11% of that one's binding against free atoms). It found 6 forms that the first hadn't, and missed 3. With a denser mesh (and a metal one layer thicker) or a wider sheet, the binding per atom of 12 clusters of four against free atoms moved by at most 0.09 eV (2%). Heaped less flat moved by at most 0.11 eV (10% of its mean size), but for one case whose new search missed the lowest heap, by 2.0 eV."], "members": [{"member": "4 atoms", "note": "A reacted structure lies 2.2 eV lower in r²SCAN+rVV10. Its own record lists doubts.", "r²SCAN+rVV10": 1.42, "RPBE": 1.07, "PBEsol": 1.34}, {"member": "5 atoms", "note": "A reacted structure lies 3.8 eV lower in r²SCAN+rVV10. Its own record lists doubts.", "r²SCAN+rVV10": 1.09, "PBEsol": 0.61}, {"member": "6 atoms", "note": "A reacted structure lies 5.5 eV lower in r²SCAN+rVV10. Its own record lists doubts.", "r²SCAN+rVV10": 0.9, "PBEsol": 0.46}], "agreement": {"margin": 0.05, "all methods": {"on_each_member's_sign": {"agree": 3, "disagree": 0}, "on_each_pair's_order": {"agree": 3, "disagree": 0}}, "PBEsol against r²SCAN+rVV10": {"on_each_member's_sign": {"agree": 3, "disagree": 0}, "on_each_pair's_order": {"agree": 3, "disagree": 0}, "mean_difference": -0.333, "mean_absolute_difference_as_percent_of_the_mean_size": 29.3, "mean_absolute_difference_in_changes_between_members_as_percent_of_their_mean_size": 76.9}}}]}